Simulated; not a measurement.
{"property": "nucleation of a metal on a surface: a small cluster, flat against heaped", "metal": "Nb", "atoms": 3, "substrate": "Ta(110)", "series": ["Nb clusters on Ta(110), by the number of atoms", "Clusters of 3 atoms on Ta(110), by the metal", "Clusters of 3 Nb atoms, by the substrate"], "slab": "The slab was cut from the bulk crystal, and its lowest 48 atoms are held. Its cell has 96 atoms.", "method": "Plane-wave PAW DFT, with a dipole correction, a 3×3 k-mesh and 0.15 eV of Gaussian smearing, from which the energies are extrapolated to none. r²SCAN+rVV10 (cutoff 450 eV) chose the structures. RPBE (420 eV) and PBEsol (420 eV) relaxed those again wherever they give a value, with no wider search. Each of these has its own lattice constant. In the DFT code each final energy had a search for lower electronic states with collinear spins, which doesn't try every magnetic order. There is no spin–orbit, zero-point or thermal term, and no vibrations were calculated. The free atom is in each method's lowest state, which needn't be the real atom's.", "search": "The learned potentials PET-MAD-S v1.6.0 and PET-OMat-S v1.0.0 (with D3) relaxed 200 random, grown and altered starts, and any that split or came within 4.3 Å of its periodic image was dropped. r²SCAN+rVV10 at 450 eV on a 2×2 k-mesh shifted off Γ began to relax 3 of their low structures, and went on with 1, of which 1 had the full settings. A potential also chose some of the relaxations' steps, but every structure here ends on DFT's own forces (at most 0.06 eV/Å, or 0.08 in the other relaxed methods).", "definitions": "A cluster is heaped if an atom sits on top of others, or stands over 1.2 Å above one and clearly further from the slab, so an upright one counts. Any other is called flat, and can be tilted, puckered or even three-dimensional. Either may be a saddle. One under which a bond of the slab has parted counts apart, as reacted. Reactions, alloying and defects weren't searched for. But for their difference, the energies are of the lower of flat and heaped, and a positive binding is a gain.", "known_errors": "This method missed our own marks against measurements. In r²SCAN+rVV10, dimers' binding on metals had a median error of 47% (0.09 eV; always guessing the measured median gives 34%), too strong in 6 of 14, with the right sign in 10 of 11 changes over 0.1 eV. Lone atoms' binding, nearly all on metals, had a median error of 26% (0.53 eV; always guessing the measured median gives 15%), too strong in 21 of 26, with the right sign in 48 of 62 changes over 0.1 eV. Whether the flat cluster of six is the lower gave the observed wetting in 50 of 59 pairs, and wrongly said 'wets' in 9 and 'does not wet' in 0, while guessing that metals alone are wetted gets 50. No nitride, silica or passivated face was among these. A search of twice the effort from another seed, on 25 random pairs of this sort, ended over 0.1 eV lower for 8 of 129 structures and as much higher for 1 (by at most 1.2 eV, or 11% of that one's binding against free atoms). It found 6 forms that the first hadn't, and missed 3. With a denser mesh (and a metal one layer thicker) or a wider sheet, the binding per atom of 12 clusters of four against free atoms moved by at most 0.09 eV (2%). Heaped less flat moved by at most 0.11 eV (10% of its mean size), but for one case whose new search missed the lowest heap, by 2.0 eV.", "doubts": ["Some of these results are doubtful; see the notes after them."], "energies_eV": {"binding per atom, against lone adatoms": {"r²SCAN+rVV10": 0.42, "RPBE": 0.48, "PBEsol": 0.57}, "binding of the last atom, against a lone adatom": {"r²SCAN+rVV10": 0.7, "RPBE": 0.74, "PBEsol": 0.91}, "energy per atom over the bulk metal": {"r²SCAN+rVV10": 0.53, "RPBE": 0.46, "PBEsol": 0.63}, "binding per atom, against free atoms": {"r²SCAN+rVV10": 6.23, "RPBE": 5.92, "PBEsol": 7.07}}, "agreement_on_the_sign": {"binding per atom, against lone adatoms": "all 3 methods agree"}, "forms_not_found": {"heaped": "The potentials' search gave no heaped structure, so DFT tried none."}, "structures_in_r²SCAN+rVV10": {"surface_cell_ang": [[11.41, -8.07], [7.61, 10.76]], "flat": {"shape": "planar", "raised_atoms": 0, "distances_between_neighbours_ang": [2.66, 2.67, 3.06], "each_atom's_nearest_in_the_slab_ang": ["Ta 2.58, Ta 2.69, Ta 2.96", "Ta 2.58, Ta 2.69, Ta 2.94", "Ta 2.68, Ta 2.69"], "heights_over_the_clean_slab's_highest_atom_but_H_ang": [1.99, 1.99, 2.12], "largest_move_of_a_slab_atom_but_H_ang": 0.08, "bader_charge_e": -0.17, "atoms'_Hirshfeld_moments_muB": [0.0, 0.0, 0.0], "moment_of_the_cell_muB": 0.0, "work_function_eV": 4.27, "binding_within_the_cluster_lifted_off_and_frozen_eV": 5.31, "binding_of_that_frozen_cluster_to_the_slab_eV": 13.38, "distance_to_its_periodic_image_ang": 10.1, "atoms_from_its_middle_ang": ["Nb -1.48 -0.82 -0.05", "Nb 0.30 1.66 -0.04", "Nb 1.18 -0.85 0.09"], "nearest_slab_atoms_ang": ["Ta -0.69 0.49 -2.12", "Ta 0.22 -2.24 -1.99", "Ta 1.22 3.22 -2.03", "Ta -2.63 -2.22 -2.03", "Ta 2.19 0.53 -1.99", "Ta 3.12 -2.21 -1.97", "Ta -3.60 0.52 -1.98", "Ta -1.69 3.22 -1.98"]}}, "lone_adatom": {"binding_against_the_free_atom_eV": {"r²SCAN+rVV10": 5.81, "RPBE": 5.45, "PBEsol": 6.5}, "in_r²SCAN+rVV10": {"each_atom's_nearest_in_the_slab_ang": ["Ta 2.58, Ta 2.58, Ta 2.94, Ta 2.94"], "heights_over_the_clean_slab's_highest_atom_but_H_ang": [1.87], "largest_move_of_a_slab_atom_but_H_ang": 0.09, "bader_charge_e": -0.06, "atoms'_Hirshfeld_moments_muB": [1.2], "moment_of_the_cell_muB": 1.0, "work_function_eV": 4.64}}, "free_atom's_unpaired_electrons": {"r²SCAN+rVV10": 5.0, "RPBE": 5.0, "PBEsol": 5.0}, "bulk_metal_cohesive_energy_eV": {"r²SCAN+rVV10": 6.76, "RPBE": 6.39, "PBEsol": 7.7}, "clean_slab_in_r²SCAN+rVV10": {"work_function_eV": 4.99}, "other_runs": "Those of the lone adatom, the clean slab and the other references are in this pair's record of two atoms, and each smaller cluster's in its own.", "notes_on_the_results": {"doubts": ["The program questioned the state or energy of the free atom in PBEsol (fractionally_occupied_shell)."]}, "run_times": ["search for a cluster's structures on the learned potential PET-MAD-S v1.6.0 (99 atoms): 332 s on 8 vCPUs (Intel Xeon).", "search for a cluster's structures on the learned potential PET-OMat-S v1.0.0 (99 atoms): 340 s on 8 vCPUs (AMD EPYC).", "r²SCAN+rVV10 points of a first look at a cluster (first steps chosen on PET-MAD-S v1.6.0, corrected to them), in the DFT code, 2 runs (99 atoms): 442 to 524 s each on 8 vCPUs (AMD EPYC, Intel Xeon).", "r²SCAN+rVV10 points of a first look at a cluster (first steps chosen on PET-OMat-S v1.0.0, corrected to them), in the DFT code (99 atoms): 333 s on 8 vCPUs (AMD EPYC).", "r²SCAN+rVV10 points that relax a cluster, with the search for lower states (first steps chosen on PET-OMat-S v1.0.0, corrected to them), in the DFT code (99 atoms): 3,045 s on 32 vCPUs (Intel Xeon).", "RPBE points that relax a cluster, with the search for lower states (first steps chosen on PET-OMat-S v1.0.0, corrected to them), in the DFT code (99 atoms): 1,179 s on 32 vCPUs (AMD EPYC 9755).", "PBEsol points that relax a cluster, with the search for lower states (first steps chosen on PET-OMat-S v1.0.0, corrected to them), in the DFT code (99 atoms): 1,028 s on 32 vCPUs (AMD EPYC 9755).", "r²SCAN+rVV10 single points of a cluster lifted off its slab, with the search for lower states, in the DFT code (3 atoms): 744 s on 8 vCPUs (AMD EPYC 9755)."]}